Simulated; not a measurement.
{"series": "Adsorption of H2 on the hydroxylated (100) faces of Si and Ge", "what_changes": "the share of Ge", "about": "These values are gathered from the members' own records, and the series may have further members that aren't given here. A pair of members is compared in the methods that have both. The methods disagree on it if two put it in opposite orders, each by more than any stated margin, and it's otherwise too close to tell if one is within that margin. Signs are counted likewise. A percentage is null where the mean size is within the margin. Agreement between methods doesn't show that they're right.", "quantities": [{"quantity": "adsorption energy, in eV", "methods_and_checks": ["Plane-wave PAW DFT, with one adsorbate in a periodic slab's cell. A learned potential proposed the poses, r²SCAN+rVV10 relaxed the best, and the other functionals took its lowest structure, which they relaxed again on metals and left as it was elsewhere, so another form may be lower in them. Each value is for the lowest structure found in which the adsorbate stays whole, counted from the clean slab and the free adsorbate, and is negative for binding. A member that reacted in every start, or in effect in its lowest structure, is missing. Reactions weren't searched for and no barrier was calculated, so a member with no remark on a lower product may be only metastable too. Members can also differ in their cell, as each one's coverage shows, and unlike surfaces in their slab's thickness and in how fully they're ended."], "members": [{"member": "Si(100)-(2×1), with one OH and one H on each dimer, and every OH on the same side of the row", "note": "0.8 per nm²; no bond to the surface; counted from a metastable form of the clean slab; its class is unchecked against measurements", "r²SCAN+rVV10": -0.07, "rev-vdW-DF2": -0.07, "RPBE-D3": -0.09, "HSE06-D3": -0.09, "ωB97M-V": -0.09}, {"member": "Si₀.₅Ge₀.₅(100), with OH on each dimer's Si and H on its Ge, on alternate sides of the row", "note": "0.8 per nm²; no bond to the surface; its class is unchecked against measurements", "r²SCAN+rVV10": -0.07, "rev-vdW-DF2": -0.07, "RPBE-D3": -0.09, "HSE06-D3": -0.1, "ωB97M-V": -0.1}, {"member": "Ge(100)-(2×1), with one OH and one H on each dimer, and every OH on the same side of the row", "note": "0.8 per nm²; no bond to the surface; its class is unchecked against measurements", "r²SCAN+rVV10": -0.09, "rev-vdW-DF2": -0.08, "RPBE-D3": -0.1, "HSE06-D3": -0.11, "ωB97M-V": -0.11}], "agreement": {"margin": 0.05, "all methods": {"on_each_member's_sign": {"agree": 3, "disagree": 0}, "on_each_pair's_order": {"agree": 0, "disagree": 0, "too_close_to_tell": 3}}, "rev-vdW-DF2 against r²SCAN+rVV10": {"on_each_member's_sign": {"agree": 3, "disagree": 0}, "on_each_pair's_order": {"agree": 0, "disagree": 0, "too_close_to_tell": 3}, "mean_difference": 0.00333, "mean_absolute_difference_as_percent_of_the_mean_size": 4.3, "mean_absolute_difference_in_changes_between_members_as_percent_of_their_mean_size": null}, "RPBE-D3 against r²SCAN+rVV10": {"on_each_member's_sign": {"agree": 3, "disagree": 0}, "on_each_pair's_order": {"agree": 0, "disagree": 0, "too_close_to_tell": 3}, "mean_difference": -0.0167, "mean_absolute_difference_as_percent_of_the_mean_size": 21.7, "mean_absolute_difference_in_changes_between_members_as_percent_of_their_mean_size": null}, "HSE06-D3 against r²SCAN+rVV10": {"on_each_member's_sign": {"agree": 3, "disagree": 0}, "on_each_pair's_order": {"agree": 0, "disagree": 0, "too_close_to_tell": 3}, "mean_difference": -0.0233, "mean_absolute_difference_as_percent_of_the_mean_size": 30.4, "mean_absolute_difference_in_changes_between_members_as_percent_of_their_mean_size": null}, "ωB97M-V against r²SCAN+rVV10": {"on_each_member's_sign": {"agree": 3, "disagree": 0}, "on_each_pair's_order": {"agree": 0, "disagree": 0, "too_close_to_tell": 3}, "mean_difference": -0.0233, "mean_absolute_difference_as_percent_of_the_mean_size": 30.4, "mean_absolute_difference_in_changes_between_members_as_percent_of_their_mean_size": null}}}]}